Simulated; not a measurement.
{"film": "amorphous In–Ga–Zn oxide (In:Ga:Zn = 1:2:1)", "defect": "one added F", "series": "Added F atoms in amorphous In–Ga–Zn oxide (In:Ga:Zn = 1:2:1), from site to site", "method": "Plane-wave PAW DFT in our DFT code, at the one k-point (¼, ¼, ¼) and at the film's own fixed lattice. r²SCAN found the structures, with the middle of a smooth cutoff at 330 eV in the searches and then at 540 eV. HSE06, DD-PBE0 and HISS are single points at those structures, at 510 eV. DD-PBE0 has 1/ε∞ = 0.287 of exact exchange, by the film's calculated ε∞, and HISS is a double range-separated hybrid. An even number of electrons was relaxed without spin, and then tested for a lower magnetic state in r²SCAN, but not in the hybrids. \"HSE06, relaxed\" is no single point, but has each structure converged again in HSE06. At each charge DFT relaxed starting structures about the site. Where a first round of those gave a form of the wanted sort, with an even number of electrons, a learned potential proposed more. The lowest form of that sort was taken, which needn't be the lowest in the cell. Where hops were searched, it then settled, step by step, into any lower minimum that it reaches with its charge kept, either over less than 0.2 eV or, if that minimum is no hop away, by a way no higher than its lowest hop. The film wasn't annealed about it. Only the ion F⁻ was searched, between the film's atoms or in the place of an O that it pushes out. The first starts lay within about 3.5 Å of the chosen O, and were followed wherever they relaxed to. A hop moves the defect by over 1.5 Å, or changes which anions are bonded to each other. It keeps its charge all the way, and in r²SCAN has a barrier back of at least 0.15 eV. Ways on which the charge leaves for a band weren't aimed at, and don't count. A move of under 2.5 Å counts only if the ion both loses a metal and gains one. Changing places with an O was hardly searched. A hop may only cross the void that it's in, and leaving that can take several times as much, so the lowest doesn't show how mobile it is. A hop's barrier is r²SCAN's highest saddle over the start, with no zero-point energy or correction for images. Where it has several, those within 0.1 eV of that one were tested too, and some lower ones, as where its prefactor is large. Its rate adds the waiting time over any of them that lengthens the wait by a quarter or more in some method. An untested one may still be the slowest. A rate is along that one way, and counts no time in any minimum but the start. A hop's end may fall further. A single hop may be undone, so these aren't the activation energies of diffusion. Climbing-image nudged elastic bands (NEBs) ran towards the likeliest neighbouring minima. A saddle was sought at each hump, and any that converged was relaxed down both sides, until saddles, or NEBs with no hump, joined the two ends, or a few rounds had run. The lowest hops found are given, with each sort of end in turn. Rates are from harmonic transition-state theory with quantum modes and no thermal expansion, times Skodje and Truhlar's tunnelling factor for a parabolic barrier. A prefactor is one saddle's rate divided by exp(−barrier/kT), so it includes the zero-point energy, which the barrier leaves out. Every method's rate has r²SCAN's prefactor, in which any other mode within 15 cm⁻¹ of zero counts as 15. The modes are the whole cell's, at the lower cutoff. Structures and charges are r²SCAN's. A way that was still unjoined after a few rounds of NEBs was dropped, unless those put it under every joined hop, in which case more were run. In, Ga and Zn count as bonded to O, F or N within 2.65, 2.35 and 2.5 Å, and to Cl within 0.35 more. Two anions are bonded within 2.1 Å, or 2.3 with Cl. A metal's count of O leaves out an added O₂. Its bond to O is broken or made if it passes that length by 0.15 Å on both sides.", "film's_making": "The film is modelled by 8 cubic, periodic and stoichiometric cells of 171 atoms, with no surface and no hydrogen of their own. A learned potential cooled each from a melt, at 10 K/ps from 1,900 to 700 K, at no pressure. r²SCAN relaxed the cells to zero pressure, though a cube keeps a shear stress of about 1 GPa, and aged them: it put a vacancy (neutral, and +2) or a proton at each O, or a hydride beside each metal atom, relaxed, undid that and relaxed again, and kept any form that was over 0.04 eV lower with no O–O or metal–metal bond. A wider search can still find lower ones. A sputtered or ALD film isn't made so, and its structure may differ.", "known_errors": "At 14 sites of seven such defects in two compositions, r²SCAN's search was repeated with about twice the starts and paths. Two, of F and Cl in an O's place, found lower starts and hadn't ended. Of the others' 14 lowest barriers, eight stayed within 0.05 eV, and six fell, by 3 to 23%, so a lower hop is often missed. Converged again in cells four times as large, in r²SCAN at the lower cutoff, 13 barriers moved by 0.06 eV (root mean square; 4% of their mean), and one of them by about 20%. Another, which moves 26 atoms, didn't converge there. At the same structures, 94 r²SCAN barriers, none of them O₂'s, differed in VASP by 0.05 eV (root mean square; 4% of their mean), and the oxide ion's by 9%. Against the RPA at the same structures, 131 barriers of F, Cl, N₂ and the oxide ion differed by 8% in r²SCAN, 4% in HSE06, 5% in DD-PBE0 and 14% in HISS (root mean squares, over their mean of 1.3 eV). These defects' prefactors weren't tested, and nor was the harmonic approximation.", "lab_check": "We know of no measured barrier or rate that is surely this defect's, so these values are unchecked.", "cell": {"atoms": "In18 Ga36 Zn18 O99", "side_Å": 13.02, "film's_density_g/cm³": 5.66}, "site": "cell 6, site 138, an O that was chosen at random, apart from its cell's others", "charges": [{"charge": "−1", "start": {"it_is": "a fluoride ion", "its_anions": [{"atom": "F", "its_metals_(and_how_many_O_each_has)": "Zn at 2.13 Å (3 O), In at 2.22 Å (5 O), Ga at 2.22 Å (4 O)", "Bader_charge_e": -0.8}]}, "search": "21 relaxations at neighbouring places, 27 NEBs and 32 saddles, some of which may be the same", "hops": [{"hop": "F moves to another place", "its_move_Å": 3.99, "its_metals": {"kept": "none", "lost": "InGaZn", "gained": "In"}, "saddles_on_the_way": 2, "film's_change": {"furthest_move": "F by 3.99 Å", "move_over_0.5_Å": "1 F, 2 Zn and 1 O", "bonds_broken": "1 In–O and 2 Zn–O", "bonds_made": "1 Zn–O"}, "saddle": {"its_unstable_mode_moves_most": "F", "its_anions": [{"atom": "F", "its_metals_(and_how_many_O_each_has)": "Ga at 1.85 Å (4 O)", "Bader_charge_e": -0.8}], "atoms_within_3.5_Å_of_the_moving_F_xyz": "F 0.00 0.00 0.00; Ga -1.49 -1.07 -0.22; O -2.37 0.26 0.94; O -0.21 -2.62 -0.48; O 2.15 -1.29 1.02; O -1.64 -0.97 -2.11; Ga 1.53 -2.65 0.00; In 1.37 -0.65 2.79; O -0.19 0.67 3.17; O 0.97 3.19 -0.15; Ga -1.91 0.35 2.72; Ga 2.36 2.34 0.68; O 2.13 1.46 2.29", "imaginary_wavenumber_cm⁻¹": 59}, "end": {"it_is": "a fluoride ion", "its_anions": [{"atom": "F", "its_metals_(and_how_many_O_each_has)": "In at 2.06 Å (5 O)", "Bader_charge_e": -0.79}]}, "end_over_the_start_eV": {"r²SCAN": 0.06, "HSE06": -0.04, "DD-PBE0": -0.04, "HISS": -0.09, "HSE06, relaxed": -0.03}, "barrier_eV": {"r²SCAN": 0.74, "HSE06": 0.63, "DD-PBE0": 0.63, "HISS": 0.59, "HSE06, relaxed": 0.63}, "barrier's_range_across_methods": {"eV": 0.16, "percent_of_their_mean": 24}, "zero-point_change_eV": 0.02, "rates": {"100 °C": {"prefactor_THz": 6.8, "log10_of_the_rate_per_second": {"r²SCAN": 2.8, "HSE06": 4.3, "DD-PBE0": 4.3, "HISS": 4.9, "HSE06, relaxed": 4.3}, "range_in_decades": 2.1}, "250 °C": {"prefactor_THz": 8.0, "log10_of_the_rate_per_second": {"r²SCAN": 5.7, "HSE06": 6.8, "DD-PBE0": 6.8, "HISS": 7.2, "HSE06, relaxed": 6.8}, "range_in_decades": 1.5}, "400 °C": {"prefactor_THz": 8.6, "log10_of_the_rate_per_second": {"r²SCAN": 7.4, "HSE06": 8.2, "DD-PBE0": 8.2, "HISS": 8.5, "HSE06, relaxed": 8.2}, "range_in_decades": 1.2}}}, {"hop": "F moves to another place", "its_move_Å": 3.95, "its_metals": {"kept": "Zn", "lost": "InGa", "gained": "GaZn"}, "saddles_on_the_way": 1, "film's_change": {"furthest_move": "F by 3.95 Å", "move_over_0.5_Å": "1 F, 2 Zn and 1 O", "bonds_broken": "1 In–O and 2 Zn–O", "bonds_made": "1 Zn–O"}, "saddle": {"its_unstable_mode_moves_most": "F", "its_anions": [{"atom": "F", "its_metals_(and_how_many_O_each_has)": "Zn at 1.97 Å (2 O), Ga at 2.15 Å (4 O), In at 2.34 Å (5 O)", "Bader_charge_e": -0.81}], "atoms_within_3.5_Å_of_the_moving_F_xyz": "F 0.00 0.00 0.00; Zn 0.48 -1.86 0.46; Ga -1.05 1.47 -1.16; In 2.08 0.59 -0.88; O 0.64 2.10 -0.97; O -2.38 0.23 -0.77; O 2.17 -1.38 -0.03; O -1.46 -0.16 2.61; O -0.97 -2.87 0.81; In -3.11 0.04 1.16", "imaginary_wavenumber_cm⁻¹": 92}, "end": {"it_is": "a fluoride ion", "its_anions": [{"atom": "F", "its_metals_(and_how_many_O_each_has)": "Ga at 2.00 Å (4 O), Zn at 2.17 Å (4 O), Zn at 2.27 Å (5 O)", "Bader_charge_e": -0.8}]}, "end_over_the_start_eV": {"r²SCAN": 0.18, "HSE06": 0.08, "DD-PBE0": 0.04, "HISS": -0.07, "HSE06, relaxed": 0.09}, "barrier_eV": {"r²SCAN": 1.13, "HSE06": 1.08, "DD-PBE0": 1.08, "HISS": 1.06, "HSE06, relaxed": 1.09}, "barrier's_range_across_methods": {"eV": 0.06, "percent_of_their_mean": 6}, "zero-point_change_eV": 0.04, "rates": {"100 °C": {"prefactor_THz": 1.4, "log10_of_the_rate_per_second": {"r²SCAN": -3.1, "HSE06": -2.5, "DD-PBE0": -2.5, "HISS": -2.2, "HSE06, relaxed": -2.6}, "range_in_decades": 0.9}, "250 °C": {"prefactor_THz": 1.7, "log10_of_the_rate_per_second": {"r²SCAN": 1.4, "HSE06": 1.8, "DD-PBE0": 1.8, "HISS": 2.0, "HSE06, relaxed": 1.7}, "range_in_decades": 0.6}, "400 °C": {"prefactor_THz": 1.8, "log10_of_the_rate_per_second": {"r²SCAN": 3.8, "HSE06": 4.1, "DD-PBE0": 4.2, "HISS": 4.3, "HSE06, relaxed": 4.1}, "range_in_decades": 0.5}}}], "barriers_of_the_other_hops_that_were_found,_in_r²SCAN_at_the_lower_cutoff_eV": [1.32, 1.36, 1.61]}], "note_on_the_runs": "A run of rough relaxations has up to four, with the time of all and the steps of the longest.", "run_times": ["rough r²SCAN relaxations of a search, in our DFT code, 6 runs (172 atoms): 185 to 796 s each on 4 vCPUs (AMD EPYC, Intel Xeon).", "rough r²SCAN bands, with their saddles and descents, in our DFT code, 27 runs (172 atoms): 330 to 9,581 s each on 4 vCPUs (AMD EPYC, Intel Xeon).", "r²SCAN saddle search and single point, in our DFT code, 2 runs (172 atoms): 255 to 507 s each on 8 vCPUs (AMD EPYC, Intel Xeon).", "single points in HSE06, DD-PBE0, HISS, with the search for lower states, in our DFT code, 3 runs (172 atoms): 739 to 1,969 s each on 16 vCPUs (AMD EPYC, Intel Xeon).", "HSE06 saddle search and single point, in our DFT code, 2 runs (172 atoms): 658 to 758 s each on 16 vCPUs (AMD EPYC).", "r²SCAN relaxation and single point, in our DFT code, 2 runs (172 atoms): 220 to 417 s each on 8 vCPUs (AMD EPYC, Intel Xeon).", "HSE06 relaxation and single point, in our DFT code (172 atoms): 26 s on one H100.", "the whole cell's rough r²SCAN force constants, by finite differences, in our DFT code, 3 runs (172 atoms): 224 to 236 s each on one H100.", "single points in HSE06, DD-PBE0, HISS, with the search for lower states, in our DFT code (172 atoms): 44 s on one H100.", "HSE06 relaxation and single point, in our DFT code (172 atoms): 439 s on 16 vCPUs (AMD EPYC)."]}